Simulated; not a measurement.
{"series": "Adsorption of the methylsilanes on bare monoclinic HfO₂(-111)", "what_changes": "the number of methyl groups", "about": "These values are gathered from the members' own records, and the series may have further members that aren't given here. A pair of members is compared in the methods that have both. The methods disagree on it if two put it in opposite orders, each by more than any stated margin, and it's otherwise too close to tell if one is within that margin. Signs are counted likewise. A percentage is null where the mean size is within the margin. Agreement between methods doesn't show that they're right.", "quantities": [{"quantity": "adsorption energy, in eV", "methods_and_checks": ["Plane-wave PAW DFT, with one adsorbate in a periodic slab's cell. A learned potential proposed the poses, r²SCAN+rVV10 relaxed the best, and the other functionals took its lowest structure, which they relaxed again on metals and left as it was elsewhere, so another form may be lower in them. Each value is for the lowest structure found in which the adsorbate stays whole, counted from the clean slab and the free adsorbate, and is negative for binding. A member that reacted in every start, or in effect in its lowest structure, is missing. Reactions weren't searched for and no barrier was calculated, so a member with no remark on a lower product may be only metastable too. Members can also differ in their cell, as each one's coverage shows, and unlike surfaces in their slab's thickness and in how fully they're ended."], "members": [{"member": "SiH4", "note": "0.8 per nm²; Si bonded to the surface's O at 1.73 Å; the search also met a lower product of a reaction, at -0.92 eV in r²SCAN+rVV10; its class is unchecked against measurements", "r²SCAN+rVV10": -0.8, "rev-vdW-DF2": -0.51, "RPBE-D3": -0.36, "HSE06-D3": -0.94, "ωB97M-V": -0.79}, {"member": "SiHMe3", "note": "0.8 per nm²; H bonded to the surface's Hf at 2.16 Å; its class is unchecked against measurements", "r²SCAN+rVV10": -0.92, "rev-vdW-DF2": -0.75, "RPBE-D3": -0.79, "HSE06-D3": -1.05, "ωB97M-V": -0.96}, {"member": "SiMe4", "note": "0.8 per nm²; H partly bonded to the surface's Hf at 2.59 Å; its class is unchecked against measurements", "r²SCAN+rVV10": -0.7, "rev-vdW-DF2": -0.51, "RPBE-D3": -0.56, "HSE06-D3": -0.82, "ωB97M-V": -0.75}], "agreement": {"margin": 0.05, "all methods": {"on_each_member's_sign": {"agree": 3, "disagree": 0}, "on_each_pair's_order": {"agree": 2, "disagree": 1}}, "rev-vdW-DF2 against r²SCAN+rVV10": {"on_each_member's_sign": {"agree": 3, "disagree": 0}, "on_each_pair's_order": {"agree": 2, "disagree": 0, "too_close_to_tell": 1}, "mean_difference": 0.217, "mean_absolute_difference_as_percent_of_the_mean_size": 26.9, "mean_absolute_difference_in_changes_between_members_as_percent_of_their_mean_size": 54.5}, "RPBE-D3 against r²SCAN+rVV10": {"on_each_member's_sign": {"agree": 3, "disagree": 0}, "on_each_pair's_order": {"agree": 2, "disagree": 1}, "mean_difference": 0.237, "mean_absolute_difference_as_percent_of_the_mean_size": 29.3, "mean_absolute_difference_in_changes_between_members_as_percent_of_their_mean_size": 140.9}, "HSE06-D3 against r²SCAN+rVV10": {"on_each_member's_sign": {"agree": 3, "disagree": 0}, "on_each_pair's_order": {"agree": 3, "disagree": 0}, "mean_difference": -0.13, "mean_absolute_difference_as_percent_of_the_mean_size": 16.1, "mean_absolute_difference_in_changes_between_members_as_percent_of_their_mean_size": 9.1}, "ωB97M-V against r²SCAN+rVV10": {"on_each_member's_sign": {"agree": 3, "disagree": 0}, "on_each_pair's_order": {"agree": 2, "disagree": 0, "too_close_to_tell": 1}, "mean_difference": -0.0267, "mean_absolute_difference_as_percent_of_the_mean_size": 4.1, "mean_absolute_difference_in_changes_between_members_as_percent_of_their_mean_size": 27.3}}}]}